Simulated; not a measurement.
{"formula": "Cs2H2As2O7", "space_group": "C2/c", "property": "orbital make-up of the electronic states", "method": {"name": "r²SCAN, with Löwdin's projections of the states", "program": "our DFT code", "known_error": "In our tests on 61 crystals, our DFT code and VASP agreed within 0.05 eV on a centre and 1 point on a share nine times in ten, but another choice of orbitals often changes a share by 10 to 60% of itself, and typically moves a centre by 0.1 eV, or by 0.3 for an early metal's d and 0.7 for a metal's p."}, "notes": ["Our DFT code projects the states on free atoms' orbitals, made orthogonal by Löwdin's method, and our own script averages over energy, so counts and shares are approximate.", "A shell's centre is the mean energy of the middle 80% of its filled states, over all its element's atoms, and its marks are the means around their 10% and 90% points. Its count includes its share of the bonds, so a formally empty shell has one too.", "What a shell has below the lowest energy that is counted, as in the 2s bands of N, O and F, is left out, so its count can be short.", "Energies are from the valence-band top, and states are counted down to −12 eV, or −17 for Cs 5p and As 4s. A shell may have gaps between its marks, so its centre is a mean and needn't be a level. Weight in a distant band can pull a mark far out, and the centre too.", "The shares of the highest filled and the lowest empty state are means over any states that are degenerate with them. Those within 0.3 eV can differ, since a flatter band nearby can outweigh that state.", "The empty d shell of Cs isn't projected on, so the other atoms' shares take in part of that weight.", "These states are calculated without spin–orbit coupling, which would split Cs 5p.", "The remaining notes are on the crystal's structure and ground state.", "The gap in r²SCAN is typically 20 to 30% too narrow, by our tests."], "caution": "Some of these results are doubtful; see the notes after them.", "values": {"filled_shells": {"Cs 5p": {"electrons_per_atom": 6.0, "centre_eV": -5.65, "lower_mark_eV": -6.0, "upper_mark_eV": -4.8}, "H 1s": {"electrons_per_atom": 0.4, "centre_eV": -6.32, "lower_mark_eV": -8.8, "upper_mark_eV": -3.7}, "As 4s": {"electrons_per_atom": 0.5, "centre_eV": -8.17, "lower_mark_eV": -9.4, "upper_mark_eV": -4.9}, "As 4p": {"electrons_per_atom": 1.3, "centre_eV": -4.24, "lower_mark_eV": -7.1, "upper_mark_eV": -1.8}, "O 2p": {"electrons_per_atom": 5.0, "centre_eV": -2.03, "lower_mark_eV": -6.1, "upper_mark_eV": -0.2}}, "shares_within_0.3_eV_of_the_valence_band_top_percent": {"O 2p": 96, "As 4p": 1, "the rest": 3}, "shares_within_0.3_eV_of_the_conduction_band_bottom_percent": {"O 2p": 22, "As 4s": 17, "H 1s": 3, "As 4p": 1, "the rest": 58}, "shares_of_the_highest_filled_state_percent": {"O 2p": 96, "the rest": 4}, "shares_of_the_lowest_empty_state_percent": {"O 2p": 19, "As 4s": 15, "H 1s": 2, "the rest": 64}}, "structure": {"cell": {"a": 8.193, "b": 9.238, "c": 11.835, "beta": 90.73}, "sites": [["Cs", "8f", 0.007, 0.2287, 0.021], ["H", "8f", 0.1775, 0.1991, 0.7365], ["As", "8f", 0.1907, 0.4875, 0.7364], ["O", "4e", 0, 0.4215, 0.25], ["O", "8f", 0.1858, 0.3357, 0.811], ["O", "8f", 0.1862, 0.107, 0.6893], ["O", "8f", 0.232, 0.4804, 0.6009]], "relaxed_in": "r²SCAN", "starting_structure": "a guess, made by putting other elements into another crystal's structure, and relaxing or resizing it with learned potentials"}, "ground_state": {"method": "r²SCAN", "program": "our DFT code", "energy_above_hull_meV_per_atom": 0, "magnetic_order": "none"}, "notes_on_the_results": {"notes": ["The highest energy at which Cs 5p holds most of the states is −5.22 eV, with no empty range between that and the next filled states.", "The rest of the states lies in shells that aren't named, such as most elements' outer s, or in no orbital, as between the atoms. At the conduction-band bottom it is so large that the named shells are a poor description. Most metals' empty p shells aren't projected on, so their neighbours' counts and shares take in part of that weight."]}, "run_times": {"this_property": ["Our DFT code, r²SCAN single point with density of states (26 atoms, 48 k-points, 405-point k-mesh for the density of states): 58 s on 16 vCPUs (Intel Xeon)."]}}